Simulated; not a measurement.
{"series": "The slip by [1 0 0] on (0 1 0) in C11b crystals", "what_changes": "the crystal", "about": "These values are gathered from the members' own records, and the series may have further members that aren't given here. A pair of members is compared in the methods that have both. The methods disagree on it if two put it in opposite orders, each by more than any stated margin, and it's otherwise too close to tell if one is within that margin. Signs are counted likewise. A percentage is null where the mean size is within the margin. Agreement between methods doesn't show that they're right.", "quantities": [{"quantity": "the highest energy on the straight path, in mJ/m²", "methods_and_checks": ["r²SCAN relaxed a member in the DFT code, with plane waves and PAW, and any other functional is a single point on that structure, scaled to its own volume but for HSE06 and TASK. The energy of slip hasn't been checked against measurements."], "members": [{"member": "MoSi2", "r2SCAN": 2275.0, "PBEsol": 2425.0, "RPBE": 2132.0, "LDA": 2428.0}, {"member": "WSi2", "r2SCAN": 2384.0, "PBEsol": 2479.0, "RPBE": 2184.0, "LDA": 2488.0}], "agreement": {"margin": 5.0, "all methods": {"on_each_member's_sign": {"agree": 2, "disagree": 0}, "on_each_pair's_order": {"agree": 1, "disagree": 0}}, "PBEsol against r2SCAN": {"on_each_member's_sign": {"agree": 2, "disagree": 0}, "on_each_pair's_order": {"agree": 1, "disagree": 0}, "mean_difference": 122.0, "mean_absolute_difference_as_percent_of_the_mean_size": 5.3, "mean_absolute_difference_in_changes_between_members_as_percent_of_their_mean_size": 50.5}, "RPBE against r2SCAN": {"on_each_member's_sign": {"agree": 2, "disagree": 0}, "on_each_pair's_order": {"agree": 1, "disagree": 0}, "mean_difference": -172.0, "mean_absolute_difference_as_percent_of_the_mean_size": 7.4, "mean_absolute_difference_in_changes_between_members_as_percent_of_their_mean_size": 52.3}, "LDA against r2SCAN": {"on_each_member's_sign": {"agree": 2, "disagree": 0}, "on_each_pair's_order": {"agree": 1, "disagree": 0}, "mean_difference": 128.0, "mean_absolute_difference_as_percent_of_the_mean_size": 5.5, "mean_absolute_difference_in_changes_between_members_as_percent_of_their_mean_size": 45.0}}}]}